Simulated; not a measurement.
{"material": "amorphous Ge₁₉S₈₁", "family": "chalcogenide glasses", "design": {"Ge": 19, "As": 0, "Sb": 0, "Si": 0, "Ga": 0, "chalcogens": {"S": 100}}, "nominal_atomic_percent": {"Ge": 19, "S": 81.0}, "method": "One small cell of this glass, which a learned potential quenched from the melt. r²SCAN-D3 in the DFT code relaxed the atoms without spin, in a cell whose volume the potential had set, and HSE06 was run on the result. A gap lies between a cell's highest filled and lowest empty levels at Γ. The gap without tail states leaves about four orbitals per hundred atoms out of each band. The formation energy is from the elements' crystals, with no correction. The quench is many orders of magnitude faster than any real melt's, and the glass has no hydrogen or pores, so a deposited film may be denser or lighter. This composition may crystallise or unmix when it is really melted. In tests r²SCAN-D3 lowered the potential's resting cells by 20 to 75 meV/atom, so the potential's structures are approximate.", "check_against_measurements": "None of these values has been checked against measurements.", "atoms_in_the_cell": {"Ge": 15, "S": 64}, "shows_crystalline_order": false, "formation_energy_ev_per_atom": -0.141, "r2scan_gap_ev": 2.025, "r2scan_gap_without_tail_states_ev": 2.589, "hse06_gap_ev": 2.771, "hse06_gap_without_tail_states_ev": 3.383, "relaxation": {"converged": true, "steps": 34, "energy_change_ev": -2.154, "largest_force_left_ev_per_angstrom": 0.051}, "structure_from_the_learned_potential": {"cubic_cell_side_angstrom": 13.239, "positions_angstrom": {"Ge": [[1.08, 0.199, 11.473], [1.778, 5.198, 8.254], [9.958, 3.529, 12.387], [6.098, 3.072, 3.413], [11.73, 11.943, 6.446], [0.198, 5.421, 1.964], [7.324, 9.89, 10.361], [8.728, 6.993, 9.887], [3.062, 4.151, 2.074], [3.679, 4.408, 5.418], [9.323, 4.184, 9.007], [8.102, 1.464, 1.01], [0.146, 0.085, 8.264], [11.03, 2.081, 6.494], [0.254, 4.327, 5.286]], "S": [[11.32, 5.642, 1.245], [1.07, 11.126, 2.762], [7.623, 1.459, 3.199], [0.193, 10.254, 11.818], [2.007, 2.934, 5.461], [0.978, 3.342, 2.016], [3.48, 5.956, 7.021], [0.125, 2.226, 11.461], [4.108, 12.084, 3.388], [12.501, 2.146, 8.2], [4.926, 9.098, 0.236], [2.362, 3.215, 9.167], [8.633, 12.621, 11.68], [7.666, 12.609, 0.245], [6.634, 9.464, 5.302], [1.581, 6.606, 9.993], [7.387, 5.29, 9.317], [11.865, 2.951, 4.611], [3.662, 13.171, 5.085], [8.442, 9.465, 12.246], [1.962, 12.927, 9.487], [9.817, 2.513, 10.406], [10.155, 0.12, 5.767], [2.62, 0.169, 13.118], [3.267, 10.207, 13.123], [0.171, 6.201, 4.049], [13.023, 5.242, 7.265], [12.088, 8.969, 12.667], [11.786, 9.693, 1.32], [7.995, 4.524, 12.804], [7.28, 12.132, 10.221], [8.83, 5.025, 3.552], [6.83, 2.826, 12.962], [6.917, 5.105, 2.835], [5.568, 3.212, 5.579], [4.185, 11.96, 6.648], [5.065, 7.858, 11.829], [9.008, 8.294, 3.371], [8.644, 7.419, 12.116], [9.102, 6.714, 4.676], [3.979, 12.034, 12.424], [5.21, 9.089, 10.216], [1.532, 6.65, 0.579], [4.384, 2.387, 2.131], [0.519, 12.81, 6.12], [7.025, 8.879, 3.385], [8.463, 8.881, 8.729], [6.2, 12.263, 6.918], [3.151, 5.429, 0.215], [11.465, 9.924, 5.536], [1.479, 8.381, 8.96], [0.272, 9.251, 2.34], [10.631, 5.979, 9.294], [9.205, 3.305, 6.962], [3.621, 5.681, 3.594], [1.699, 3.477, 11.095], [11.579, 5.094, 12.51], [10.26, 1.994, 0.736], [11.711, 11.907, 8.684], [2.908, 10.465, 3.49], [12.832, 8.564, 8.214], [13.196, 9.06, 6.247], [12.587, 12.123, 12.023], [7.112, 11.483, 5.261]]}}, "structure_relaxed_by_dft": {"cubic_cell_side_angstrom": 13.239, "positions_angstrom": {"Ge": [[1.462, 0.993, 11.292], [1.835, 5.532, 7.784], [9.876, 3.318, 12.305], [6.156, 3.087, 3.508], [11.336, 11.921, 6.843], [0.442, 5.095, 1.595], [7.468, 9.618, 10.992], [8.496, 6.668, 9.951], [3.297, 3.794, 1.865], [3.681, 4.59, 5.185], [9.252, 3.998, 8.964], [8.244, 1.289, 1.255], [0.007, 0.169, 8.287], [11.042, 2.133, 6.404], [0.163, 4.399, 5.041]], "S": [[11.577, 5.491, 1.022], [0.297, 10.146, 3.884], [7.804, 1.584, 3.46], [0.45, 11.29, 11.996], [2.003, 3.141, 5.315], [1.191, 3.034, 1.826], [3.394, 6.4, 6.44], [0.989, 3.162, 11.189], [3.104, 12.11, 3.372], [12.64, 2.299, 7.94], [4.942, 10.144, 1.112], [2.596, 3.49, 8.364], [9.072, 12.017, 12.494], [8.066, 12.299, 1.033], [6.896, 9.34, 5.054], [1.609, 6.804, 9.614], [7.243, 4.945, 9.277], [11.809, 2.959, 4.456], [3.354, 13.076, 5.225], [8.845, 8.82, 12.543], [1.957, 0.079, 9.312], [9.826, 2.3, 10.311], [10.058, 0.206, 5.835], [3.348, 0.741, 12.486], [3.186, 10.812, 0.294], [0.297, 6.085, 3.605], [13.008, 5.521, 6.921], [12.11, 10.124, 12.42], [11.576, 10.351, 1.162], [7.82, 4.05, 12.821], [7.741, 11.857, 10.935], [8.84, 4.92, 2.67], [6.938, 2.199, 12.923], [6.783, 5.07, 2.663], [5.492, 3.354, 5.639], [4.398, 11.839, 6.445], [5.282, 8.389, 0.066], [9.361, 8.065, 3.219], [8.205, 6.882, 12.181], [9.431, 6.229, 4.14], [3.866, 12.047, 12.002], [5.343, 8.895, 11.334], [1.917, 6.221, 0.286], [4.545, 2.056, 2.314], [0.241, 12.29, 6.365], [7.347, 8.601, 3.235], [8.096, 8.666, 9.053], [6.45, 12.238, 6.4], [3.472, 4.892, 13.164], [10.364, 9.98, 6.364], [0.984, 8.645, 8.866], [12.714, 9.08, 2.346], [10.461, 5.844, 9.281], [9.246, 3.406, 6.837], [3.795, 5.512, 3.177], [2.803, 3.761, 10.381], [11.411, 4.963, 12.279], [10.336, 1.9, 0.734], [11.465, 12.312, 9.051], [2.377, 10.238, 3.736], [12.198, 8.607, 8.739], [11.785, 8.541, 6.665], [12.896, 0.007, 12.144], [7.214, 11.42, 4.719]]}}, "run_times": ["a learned potential's quench at 0.5 K/ps in LAMMPS, 4 melts to a run, 4 runs (400 atoms): 5,924 to 6,068 s each on 4 vCPUs (AMD EPYC).", "a learned potential's quench of 6 small cells in LAMMPS (79 atoms): 256 s on 4 vCPUs (AMD EPYC).", "r²SCAN-D3 relaxation, 6 runs (79 atoms): 80 to 220 s each on 16 vCPUs (AMD EPYC, Intel Xeon).", "r²SCAN-D3 single point, 6 runs (79 atoms): 7 to 14 s each on 16 vCPUs (AMD EPYC, Intel Xeon).", "HSE06 single point, 6 runs (79 atoms): 17 to 68 s each on 16 vCPUs (AMD EPYC, Intel Xeon)."]}